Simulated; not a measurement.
{"formula": "Ac2Al2Ge", "space_group": "Cmcm", "property": "plasma frequency and Fermi velocity", "method": {"name": "r²SCAN", "program": "The DFT code and BoltzTraP2 26.3.1", "known_error": "In our tests on 28 metals, its plasma frequencies missed the measured ones by 13% in the median and were mostly too high, most of all in the magnets Fe and FeSn, at 1.7 and 2.6 times the measured."}, "notes": ["BoltzTraP2 interpolated the bands from 1260 irreducible k-points. The sums over the Fermi surface are at 300 K, without spin–orbit coupling. The plasma frequency is Drude's, unscreened. All electrons are taken to have one mean free path λ, which isn't calculated. Correlations that make electrons heavier are left out.", "These are the figures of the magnetic order that is given, and can change much with that order.", "The remaining notes are on the crystal's structure and ground state.", "r²SCAN can give a metal moments that are too large, or that the real one lacks, and can choose the wrong order."], "caution": "The crystal's structure or ground state is in some doubt; see the notes after the results.", "values": {"plasma_frequency_eV": 2.55, "rms_fermi_velocity_1e5_m_per_s": 4.1, "resistivity_times_mean_free_path_1e-16_ohm_m2": 32.4, "lowest_plasma_frequency_eV": 0.93, "highest_plasma_frequency_eV": 3.59, "resistivity_times_mean_free_path_along_best_axis_1e-16_ohm_m2": 16.4, "resistivity_times_mean_free_path_along_worst_axis_1e-16_ohm_m2": 194}, "structure": {"cell": {"a": 4.311, "b": 27.795, "c": 4.744}, "sites": [["Ac", "4c", 0, 0.0735, 0.25], ["Ac", "4c", 0, 0.7041, 0.25], ["Al", "4c", 0, 0.3825, 0.25], ["Al", "4c", 0, 0.4769, 0.25], ["Ge", "4c", 0, 0.8291, 0.25]], "relaxed_in": "r²SCAN", "starting_structure": "a guess, made by putting other elements into another crystal's structure, and relaxing or resizing it with learned potentials"}, "ground_state": {"method": "r²SCAN", "program": "dft", "energy_above_hull_meV_per_atom": 17, "magnetic_order": "antiferromagnetic", "kind_of_order_is_decided_in_this_method": false}, "notes_on_the_results": {"notes": ["The plasma frequency is 3.59 eV along a, 2.39 along c and 0.93 along b, with a root mean square of 2.55. On their own k-mesh, these sums have 0.42 states per eV and atom at the Fermi level.", "The resistivity times λ is 16.4 × 10⁻¹⁶ Ω m² along a, 37.8 along c and 194 along b, with a harmonic mean of 32.4.", "The remaining notes are on the crystal's structure and ground state.", "The magnetic order is undecided, since the lowest states are too close to rank with confidence."]}, "run_times": {"this_property": ["r²SCAN single point with band energies, 10 runs (20 atoms, 216 k-points, spin-polarised): from 3.1 min (bands at 84 k-points) to 13 min (bands at 630 k-points) on 16 vCPUs, summing to 73 min.", "BoltzTraP2, band interpolation and Boltzmann transport, 5 runs (20 atoms): from 3 s (24 bands, 210 irreducible k-points) to 14 s (24 bands, 1,260 irreducible k-points) on 4 vCPUs (AMD EPYC), summing to 32 s.", "Together these used 20 vCPU-hours."]}}